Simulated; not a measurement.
{"formula": "K2Ca2PoO6", "space_group": "C2/m", "property": "effective masses", "method": {"name": "r²SCAN without spin–orbit coupling or phonons, as the bare bands' conductivity masses, averaged over each edge's carriers at 300 K", "program": "The DFT code and BoltzTraP2 26.3.1"}, "notes": ["A carrier's mass is the harmonic mean over directions.", "The distance to the next band is the least at one k-point, among the states within 0.1 eV of the edge.", "Spin–orbit coupling on its heavy atoms can change the masses markedly.", "Coordinates of k are in the reciprocal axes of the conventional cell.", "The remaining notes are on the crystal's structure and ground state.", "Nearly all the compounds of Po from which the hull is built are copies of like elements' compounds, so a missing competing phase is likelier than usual."], "caution": "Some of these results are doubtful; see the notes after them.", "values": {"electron_mass_mₑ": 0.9, "electron_masses_by_direction_mₑ": {"along b": 0.75, "at 2° from the normal to the bc plane": 0.83, "at 2° from c": 1.2}, "electron_density_of_states_mass_mₑ": 0.85, "effective_density_of_conduction_states_at_300_K_per_cm3": 2e+19, "conduction_bottom_at": "Γ", "distance_to_the_next_conduction_band_eV": 3.83, "hole_mass_mₑ": 4.6, "hole_masses_by_direction_mₑ": {"along b": 2.9, "at 3° from a": 4.6, "at 3° from the normal to the ab plane": 11}, "hole_density_of_states_mass_mₑ": 5.6, "effective_density_of_valence_states_at_300_K_per_cm3": 3.3e+20, "valence_top_at": "zone-boundary point k = (0, 1, 0)", "distance_to_the_next_valence_band_eV": 0.21}, "structure": {"cell": {"a": 5.966, "b": 10.053, "c": 6.587, "beta": 108.15}, "sites": [["K", "4g", 0, 0.1742, 0], ["Ca", "4h", 0, 0.3365, 0.5], ["Po", "2c", 0, 0, 0.5], ["O", "4i", 0.2259, 0, 0.3183], ["O", "8j", 0.2065, 0.1507, 0.6797]], "relaxed_in": "r²SCAN", "starting_structure": "a guess, made by putting other elements into another crystal's structure, with its cell estimated from like compounds, by learned potentials and a fit to DFT's volumes"}, "ground_state": {"method": "r²SCAN", "program": "dft", "energy_above_hull_meV_per_atom": 0, "magnetic_order": "none"}, "notes_on_the_results": {"notes": ["The remaining notes are on the crystal's structure and ground state.", "Spin–orbit coupling narrows the gap in r²SCAN little, if at all. In our tests on such compounds of Pb, Bi or Po, that gap was typically 20 to 30% narrower than HSE06's, which may itself be too wide."], "on_the_method": {"known_error": "We have no test on bands as narrow as its holes', whose masses depend strongly on the functional, and whose real carriers often hop as small polarons, while in our tests the electrons' masses of 12 semiconductors were 8% off HSE06's."}}, "run_times": {"this_property": ["r²SCAN single point with band energies (11 atoms, 48 k-points, bands at 88 k-points): 9 s on 4 vCPUs (AMD EPYC).", "r²SCAN single point with band energies, 4 runs (11 atoms, 48 k-points): from 11 s to 22 s (both of those: bands at 320 k-points) on 16 vCPUs, summing to 62 s.", "BoltzTraP2, band interpolation and Boltzmann transport (11 atoms, 4 bands, 463 irreducible k-points): 9 s on 4 vCPUs (AMD EPYC).", "Together these used 18 vCPU-minutes."]}}